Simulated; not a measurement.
{"reaction": "NbHF4 + H2 → NbH2F3 + HF", "what": "Hydrogenolysis in the gas: one H of H2 takes the place of F on Nb, and that leaves with the other.", "about": "One reaction of two uncharged molecules in the gas. The first is a precursor for atomic layer or chemical vapour deposition, a fragment of one or the product of its earlier exchanges, and the other a co-reactant, etchant, by-product or radical that it may meet. Such reactions run where doses overlap, and are only analogues of those on a surface. The reaction was listed by rule, so the same pair may react faster in another way, and its molecules may never have been made. Each is taken as a monomer, though some, such as BH3 and many of Al's, dimerise. Formulas show which atoms are joined, and no multiple bonds.", "method": {"program": "PySCF 2.15.1, in Gaussian basis sets with density fitting. Elements beyond Kr have scalar-relativistic core potentials, and lighter ones no relativity.", "search": "The learned potential OrbMol-v2 searched each molecule's shapes, conformers and spins. It sought the path from random guesses with the bonds half made, and by drawing the free molecules together, and followed each saddle down on both sides. Isomers of one complex are taken to interconvert freely.", "structures": "The lowest few forms of each molecule and the lowest path's saddles were relaxed in ωB97X-D3(BJ), in def2-TZVP with def2-SVP on C and H. So were that path's intermediates, and the reactants' complex and the deepest one where the potential binds them by over 34 kJ/mol, in one whole spin. That functional also gave the harmonic vibrations (by finite differences), the dipoles, the Mayer bond orders and the Hirshfeld charges, whose free atoms are spherical, spin-restricted Hartree–Fock ones.", "energies": "Single points on those structures in def2-TZVPD, with no counterpoise correction. ωB97M-V is the main method, and each molecule has the spin that is lowest in it. Open shells are unrestricted, and so is a singlet saddle, pair's complex or molecule with a partly filled d shell, where ωB97X-D3(BJ) finds that lower. Those states were tested for stability only in that functional, from which the others start. The d⁰ molecules of Cr, Ru and Os were tested too, unless a doubt says otherwise, but are taken as open shells only where all four functionals prefer that by 8 kJ/mol or more, since exact exchange favours it. Other singlet molecules are restricted and untested. r²SCAN has no exact exchange, and usually puts barriers too low. Spin–orbit coupling is left out, but for the levels of free O, OH and halogen atoms, which are from separate first-order PBE0 runs in our DFT code.", "CCSD(T)": "On restricted Hartree–Fock orbitals with a frozen core, in def2-TZVPP, plus MP2's change on going to def2-QZVPP. It isn't extrapolated to a complete basis. Transition metals' outer s and p shells, and the d shells of Ga to Br and In to I, are correlated in these valence bases with no counterpoise correction, which overbinds their saddles and complexes (by up to 26 kJ/mol, or 39%, in a few tests in MP2).", "thermal_terms": "Ideal gases at 1 bar, of rigid rotors with unscaled harmonic vibrations, each in one conformer. The entropy of modes under about 100 cm⁻¹ is damped by Grimme's formula. All the methods share these terms.", "rates": "Transition-state theory from the free reactants over each saddle, with Eckart's tunnelling. That is in series with their meeting, as hard spheres 5 Å across, and with the products' parting, by detailed balance with such a meeting (or for a single product, with its falling apart at kT/h). They're forward rates, in the limit of high pressure, with any complex in a steady state. An error of 10 kJ/mol changes one eightfold at 300 °C. The shared entropies' error can be tenfold too, and isn't in the spread."}, "known_errors": ["Against measurements on small molecules, ωB97M-V missed three of our five marks. Its reaction enthalpies are off by 7 kJ/mol on average (8%) in 27 cases with no transition metal, which passed, and by 20 (24%) in 14 with one, which missed. Its 16 rates of abstraction are off threefold on average, which passed. Its 12 other rates are off twentyfold, and their changes between like cases by 106%, which missed. The worst are its only two of transition metals: Ti(NMe2)4 with NH3 is ten million times too slow, for no known reason, and Fe(CO)4 with H2, which changes spin, 20,000 times too fast. Its 20 activation energies are off by 7 kJ/mol (42%), which missed. In that order CCSD(T), which lacks that Ti case, is off by 6%, 16%, elevenfold, eightfold and 21%. Four more cases have no calculated rate. Nearly all the rates are of silanes and germanes, and none is of Mo, W, Ru, Rh or Ir, nor of an exchange between centres, a silylation, an addition to an oxo or a transfer of O.", "In 47 random cases with a rate, most of them small, a separate search from other random starts gave one over ten times higher in 1 (2%), by 300,000 times, and over ten times lower in 2.", "DFT refines only the potential's lowest saddle for a stage, unless that fails. "], "molecules": {"NbHF4": {"spin": "singlet", "reacting_bonds": ["Nb–F 1.86 Å, order 0.95"], "charges_e": ["Nb +1.05"], "dipole_D": 0.09, "symmetry_number": 2}, "H2": {"spin": "singlet", "reacting_bonds": ["H–H 0.76 Å, order 1.00"], "dipole_D": 0.0, "symmetry_number": 2}, "NbH2F3": {"spin": "singlet", "reacting_bonds": ["Nb–H 1.73 Å, order 0.98"], "charges_e": ["Nb +0.95"], "dipole_D": 0.02, "symmetry_number": 2}, "HF": {"spin": "singlet", "reacting_bonds": ["H–F 0.93 Å, order 0.97"], "dipole_D": 1.9, "symmetry_number": 1}}, "reaction_enthalpy_at_298_K_kJ_mol": {"ωB97M-V": 161.5, "PW6B95-D3(BJ)": 162.4, "PBE0-D3(BJ)": 157.1, "r²SCAN-D4": 178.1, "CCSD(T)": 160.5, "range": "21.0 kJ/mol, 13% of their mean size", "signs": "agree"}, "of_which_zero_point_kJ_mol": 11.2, "reaction_entropy_at_298_K_J_mol_K": 23.1, "ωB97M-V_reaction_free_energy_at_1_bar_kJ_mol": {"100 °C": 152.9, "200 °C": 150.9, "300 °C": 149.1, "400 °C": 147.4}, "paths": [{"whole_spin": "singlet", "tries": 192, "path": "The lowest found. A lower one may exist.", "stages": [{"saddle_between": "the reactants' complex and the products' complex, by descents in DFT", "imaginary_mode_cm-1": "764i", "enthalpy_over_the_free_reactants_at_298_K_kJ_mol": {"ωB97M-V": 146.3, "PW6B95-D3(BJ)": 148.1, "PBE0-D3(BJ)": 136.6, "r²SCAN-D4": 139.9, "CCSD(T)": 147.0, "range": "11.5 kJ/mol, 8% of their mean size", "signs": "agree"}, "of_which_zero_point_kJ_mol": 10.7, "entropy_at_298_K_J_mol_K": -115.1, "parting": ["Nb–F 2.18 Å, order 0.41", "H–H 1.05 Å, order 0.33"], "forming": ["Nb–H 1.89 Å, order 0.63", "H–F 1.14 Å, order 0.46"], "other_bonds_between_the_two": ["Nb–H 2.03 Å, order 0.20"], "charge_on_the_first_reactants_atoms_e": -0.04, "structure_Å": "Nb 0.00 0.00 0.00; F -1.70 0.70 -0.04; F -1.05 -1.65 -0.98; F 0.44 1.02 1.50; F 1.02 -1.41 0.59; H 1.04 1.12 -0.77; H 0.25 -0.23 -1.86; H -0.41 -1.04 -1.70"}], "lowest_complexes_found": [{"what": "the products' complex", "enthalpy_over_the_free_reactants_at_298_K_kJ_mol": {"ωB97M-V": 127.3, "PW6B95-D3(BJ)": 132.2, "PBE0-D3(BJ)": 128.5, "r²SCAN-D4": 146.3, "range": "19.0 kJ/mol, 14% of their mean size", "signs": "agree"}, "entropy_at_298_K_J_mol_K": -90.5, "parting": ["Nb–F 2.46 Å, order 0.18", "H–H 2.76 Å, order 0.00"], "forming": ["Nb–H 1.73 Å, order 0.96", "H–F 0.94 Å, order 0.91"], "charge_on_the_first_reactants_atoms_e": -0.12}]}], "rates": {"°C": [100, 200, 300, 400], "log10_rate_constant_cm3_per_molecule_and_s": {"ωB97M-V": [-32.9, -28.4, -25.5, -23.5], "PW6B95-D3(BJ)": [-33.2, -28.7, -25.7, -23.6], "PBE0-D3(BJ)": [-31.6, -27.4, -24.7, -22.7], "r²SCAN-D4": [-33.0, -28.0, -25.0, -23.0], "CCSD(T)": [-33.0, -28.5, -25.6, -23.5], "range": [1.6, 1.3, 1.0, 0.9]}, "ωB97M-V_log10_chance_per_collision": [-24.1, -19.7, -16.8, -14.8], "ωB97M-V_limited_at_300_°C_by": "a saddle", "ωB97M-V_tunnelling_factor_at_the_highest_saddle": [1.0, 1.0, 1.0, 1.0]}, "run_times": ["search over shapes, conformers and spins, with the learned potential OrbMol-v2, 4 runs (2 to 6 atoms): 12 to 58 s each on 4 vCPUs (AMD EPYC, Intel Xeon).", "ωB97X-D3(BJ) relaxations and vibrations, and single points in four functionals, in PySCF, 3 runs (6 atoms): 174 to 255 s each on 8 vCPUs (AMD EPYC).", "ωB97X-D3(BJ) relaxations and vibrations, and single points in four functionals, in PySCF, 2 runs (2 atoms): 8 to 10 s each on 4 vCPUs (AMD EPYC).", "search for a reaction's path, with the learned potential OrbMol-v2, 2 runs (8 atoms): 133 to 242 s each on 16 vCPUs (AMD EPYC).", "ωB97X-D3(BJ) saddle search and vibrations, and single points in four functionals, in PySCF (8 atoms): 654 s on 8 vCPUs (AMD EPYC).", "ωB97X-D3(BJ) relaxation of a complex, its vibrations, and single points in four functionals, in PySCF (8 atoms): 290 s on 8 vCPUs (Intel Xeon).", "CCSD(T) in a triple-zeta basis, and MP2 in that and a quadruple-zeta one, in PySCF, 3 runs (6 to 8 atoms): 192 to 551 s each on 8 vCPUs (AMD EPYC).", "CCSD(T) in a triple-zeta basis, and MP2 in that and a quadruple-zeta one, in PySCF, 2 runs (2 atoms): 4 s each on 4 vCPUs (AMD EPYC).", "search for forms with the ligands in other places, with the learned potential OrbMol-v2 (6 atoms): 39 s on 4 vCPUs (AMD EPYC)."]}